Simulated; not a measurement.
{"formula": "Fr5NaI6", "space_group": "C2/m", "property": "orbital make-up of the electronic states", "method": {"name": "r²SCAN+rVV10, with Löwdin's projections of the states", "program": "our DFT code", "known_error": "In our tests on 61 crystals, our DFT code and VASP agreed within 0.05 eV on a centre and 1 point on a share nine times in ten, but another choice of orbitals often changes a share by 10 to 60% of itself, and typically moves a centre by 0.1 eV, or by 0.3 for an early metal's d and 0.7 for a metal's p."}, "notes": ["Our DFT code projects the states on free atoms' orbitals, made orthogonal by Löwdin's method, and our own script averages over energy, so counts and shares are approximate.", "A shell's centre is the mean energy of the middle 80% of its filled states, over all its element's atoms, and its marks are the means around their 10% and 90% points. Its count includes its share of the bonds, so a formally empty shell has one too.", "Energies are from the valence-band top, and states are counted down to −17 eV. A shell may have gaps between its marks, so its centre is a mean and needn't be a level. Weight in a distant band can pull a mark far out, and the centre too.", "The shares of the highest filled and the lowest empty state are means over any states that are degenerate with them. Those within 0.3 eV can differ, since a flatter band nearby can outweigh that state.", "These states are calculated without spin–orbit coupling, which would split I 5p.", "The remaining notes are on the crystal's structure and ground state.", "Nearly all the compounds of Fr from which the hull is built are copies of like elements' compounds, so a missing competing phase is likelier than usual.", "The gap of a halide in r²SCAN+rVV10 is typically 25 to 35% too narrow, by our tests.", "With spin–orbit coupling a gap in r²SCAN+rVV10 is usually too narrow, so it needn't be nearer the real one than the gap without."], "caution": "Some of these results are doubtful; see the notes after them.", "values": {"filled_shells": {"I 5p": {"electrons_per_atom": 5.7, "centre_eV": -0.41, "lower_mark_eV": -0.9, "upper_mark_eV": -0.1}}, "shares_within_0.3_eV_of_the_valence_band_top_percent": {"I 5p": 96, "the rest": 4}, "shares_within_0.3_eV_of_the_conduction_band_bottom_percent": {"I 5p": 3, "the rest": 97}, "shares_of_the_highest_filled_state_percent": {"I 5p": 98, "the rest": 2}, "shares_of_the_lowest_empty_state_percent": {"the rest": 100}}, "structure": {"cell": {"a": 9.367, "b": 16.018, "c": 9.244, "beta": 109.62}, "sites": [["Fr", "2a", 0, 0, 0], ["Fr", "4g", 0, 0.3196, 0], ["Fr", "4h", 0, 0.1619, 0.5], ["Na", "2d", 0, 0.5, 0.5], ["I", "4i", 0.2827, 0, 0.7438], ["I", "8j", 0.2207, 0.3512, 0.723]], "relaxed_in": "r²SCAN+rVV10", "starting_structure": "a guess, made by putting other elements into another crystal's structure, with its cell estimated from like compounds, by learned potentials and a fit to DFT's volumes"}, "ground_state": {"method": "r²SCAN+rVV10", "program": "our DFT code", "energy_above_hull_meV_per_atom": 78, "magnetic_order": "none"}, "notes_on_the_results": {"notes": ["The rest of the states lies in shells that aren't named, such as most elements' outer s, or in no orbital, as between the atoms. At the conduction-band bottom it is so large that the named shells are a poor description. Most metals' empty p shells aren't projected on, so their neighbours' counts and shares take in part of that weight."]}, "run_times": {"this_property": ["Our DFT code, r²SCAN+rVV10 single point with density of states (12 atoms, 48 k-points, 7×7×7 k-mesh for the density of states): 2.0 min on 16 vCPUs (Intel Xeon)."]}}